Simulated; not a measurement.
{"material": "P6₃/m Nb₃Te₄(10-10) on I-42d AgInS₂(101)", "family": "metals on semiconductors and insulators", "design": {"substrate": "AgInS2", "film": "Nb3Te4", "fit": 1}, "method": "One abrupt interface between two stoichiometric slabs in vacuum, at 0 K, with the film strained to the substrate. Indices are on the axes of each space group's standard setting. Each crystal was relaxed beforehand in r²SCAN+rVV10 in VASP. The learned potential PET-MAD ranked its faces and endings, and with D3 chose the arrangement, and but for magnetic metals and some other magnets set the film's thinning and inner displacements and each slab's far face, which DFT holds as they are. r²SCAN+rVV10 in our DFT code (PAW, 480 eV, dipole correction) relaxed up to 6 Å on each side of the interface, and the same atoms of each slab alone, for up to three pairs of endings. The values are those of the pair with the highest work of separation less the cost of its two cuts, which is the potential's less what the bare slabs gain in DFT. Band edges are those of the unstrained bulk crystals in HSE06, plus any spin–orbit shift from r²SCAN in VASP, lined up by the atoms' potentials in each slab's middle, and followed to the interface along any field there.", "check_against_measurements": {"summary": "The barriers were compared with published measurements on 249 pairs, whatever face was measured and with a pair's two barriers related by its measured gap, and were 0.45 eV off for electrons and 0.53 for holes (root mean square), with the largest misses on wide gaps. Their differences between two substrates under one metal beat predicting none, though for electrons only narrowly without the gaps of over 5 eV, but those between two metals on one substrate didn't: they were 0.44 eV off against 0.38, though 70% of those measured at 0.2 eV or more had the right sign. The works were compared with those of 62 pairs, mostly from liquid drops on ceramics or glass and then raised by 28% (the median by which the solid metals' calculated surface energies exceed their liquids' measured surface tensions), and were 0.76 J/m² too high on average, most of all on nitrides, SiC and diamond, and their differences were worse than predicting none (1.04 against 0.54 J/m²). The dipole is unchecked. Where two metals' barriers were calculated to differ by 0.65 eV or more, the measured difference was typically a third of that, so a ranking of metals is the calculation's, and may not hold in real contacts. The 25 electron barriers that were calculated at 0.6 eV or less, with 1.5 eV or more for holes, were 0.5 eV too low on average. About a fifth of the library was added after this comparison: most of its magnets, ordered alloys and semimetals, every crystal of over 24 atoms, and those with Pr, Nd or a noble gas. Eleven electron barriers with those metals, seven of them Cr's, were then 0.77 eV off, or 0.43 without Cr on BN, which was 2.2 eV too low. Three more were stopped unfinished.", "properties": {"electron barrier": {"bar": "missed, with an error in a change of substrate of 0.63 eV, against a bar of 0.40 and 1.31 for predicting no change", "least_change_taken_as_resolved": "0.65 eV"}, "hole barrier": {"bar": "missed, with an error in a change of substrate of 0.80 eV, against a bar of 0.40 and 1.71 for predicting no change", "least_change_taken_as_resolved": "0.8 eV"}}, "failed": {"a barrier's change between two metals on one substrate": "an error of 0.44 eV, against a bar of 0.40 and 0.38 for predicting no change", "work of separation": "an error in a change of 1.04 J/m², against a bar of 0.45 and 0.54 for predicting no change"}}, "known_limit": "Against measurements of liquid metals on crystals with a gap, this method's works of separation did worse than predicting no change. They are those of ideal, clean faces, and can be many times the measured ones, above all on diamond, SiC and nitrides. Our DFT code often warns that a k-mesh, which is shifted off Γ, lacks the crystal's symmetry. For 107 bulk crystals with that warning, the HSE06 gaps were within 0.1 eV of VASP's. Its effect on the slabs is untested.", "warnings": ["Nothing tests how far the two crystals would react in time, or whether this interface could be grown. Other faces, endings or oxygen contents can give very different values."], "caution": "Some of these results are doubtful; see the notes after them.", "substrate": {"formula": "AgInS2", "space_group": "I-42d", "lattice_lengths_A": [5.877, 5.877, 11.228], "face": "(101)", "cells_in_the_ending": 1, "outer_planes_before_relaxing": "S, In at 0.6 Å, S at 1.2 Å, In at 1.9 Å", "on_the_relaxed_bare_face": "each element's outermost atom lies at a depth of 0.0 Å for S, 1.2 Å for In and 3.0 Å for Ag", "hse06_gap_eV": 1.45, "r2scan_rvv10_gap_without_spin_orbit_coupling_eV": 0.78, "spin_orbit_coupling_included": true, "bare_ionisation_energy_eV": 6.42, "bare_electron_affinity_eV": 4.97}, "film": {"formula": "Nb3Te4", "space_group": "P6_3/m", "lattice_lengths_A": [10.752, 10.752, 3.648], "face": "(10-10)", "cells_in_the_ending": 1, "outer_planes_before_relaxing": "Nb, Te at 0.3 Å, Te at 1.5 Å, Nb at 1.9 Å", "on_the_relaxed_bare_face": "each element's outermost atom lies at a depth of 0.0 Å for Nb and 0.0 Å for Te", "note": "The lattice lengths are the unstrained crystal's, and the bare levels the strained film's.", "bare_work_function_eV": 3.63}, "fit": "3 cells of Nb₃Te₄(10-10) on 3 of AgInS₂(101), with [0001] along [1-3-1], in 111.7 Å² and 204 atoms; the film is strained by −0.7% and −4.4% in the plane and +2.2% along its normal", "values": {"electron_barrier_eV": 0.57, "hole_barrier_eV": 0.88, "work_of_separation_J_per_m2": 1.06, "shortest_distance_across_A": 2.43, "interface_dipole_eV": -1.91}, "standard_errors": {}, "definitions": {"electron_barrier_eV": "The substrate's conduction edge less the Fermi level.", "hole_barrier_eV": "The Fermi level less the substrate's valence edge.", "work_of_separation_J_per_m2": "The energy to part the interface into two relaxed slabs, with the film still strained.", "shortest_distance_across_A": "The shortest distance between an atom of the substrate and one of the film.", "interface_dipole_eV": "How far joining raises the film's levels against the substrate's, from where a common vacuum level puts them."}, "search": ["the learned potential PET-MAD, with D3's dispersion, relaxed 128 placings of 4 pairs of endings, and has a work of separation of 1.20 J/m² for this one", "AgInS₂ ends, before relaxing and in one cell of its face, in S, In at 0.6 Å, S at 1.2 Å, In at 1.9 Å", "Nb₃Te₄ ends, before relaxing and in one cell of its face, in Nb, Te at 0.3 Å, Te at 1.5 Å, Nb at 1.9 Å"], "other_endings": ["in the same DFT with AgInS₂ ending in Ag, S at 0.7 Å, Ag at 1.3 Å, S at 2.0 Å, which ranks 0.18 J/m² behind: electron barrier −0.12 eV, hole barrier 1.58 eV, dipole −1.06 eV and work of separation 0.88 J/m², with a bare ionisation energy of 6.26 eV for AgInS₂ and Nb–S nearest across (its joined cell's furthest atom, of Ag, moved 1.58 Å; less sure, for charge in r²SCAN's own bands, a negative barrier, a rearranged joined cell and the start of a reaction or of mixing)", "in the same DFT with AgInS₂ ending in Ag, S at 0.7 Å, Ag at 1.3 Å, S at 2.0 Å and Nb₃Te₄ ending in Te, Te₂ at 0.6 Å, Nb at 1.1 Å, Nb₂ at 2.1 Å, which ranks 0.75 J/m² behind: electron barrier 0.18 eV, hole barrier 1.27 eV, dipole −0.35 eV and work of separation 0.33 J/m², with a bare ionisation energy of 6.26 eV for AgInS₂, a bare work function of 4.63 eV for Nb₃Te₄ and Te–Ag nearest across (its joined cell's furthest atom, of Ag, moved 1.01 Å; less sure, for charge in r²SCAN's own bands)"], "bonding": "shortest distance across 2.43 Å (Nb–S, the film's atom first); contacts within 1.17 times their covalent radii and 0.7 Å of both atoms' shortest: Nb–S 5.4 per nm² at 2.43–3.14 Å, Nb–In 1.8 per nm² at 2.91–3.03 Å", "structure": {"cell_A": [[8.815, 6.336, 0.0], [-8.815, 6.336, 0.0], [0.0, 0.0, 57.6]], "symbols": "Ag S Ag S In S In S Ag S Ag S In S In S Ag S Ag S In S In S Ag S Ag S In S In S Ag S Ag S In S In S Ag S Ag S In S In S Ag S Ag S In S In S Ag S Ag S In S In S Ag S Ag S In S In S Ag S Ag S In S In S Ag S Ag S In S In S Ag S Ag S In S In S Ag S Ag S In S In S Ag S Ag S In S In S Ag S Ag S In S In S Te Te Te Nb Nb Nb Nb Te Te Te Nb Te Te Nb Te Te Te Nb Nb Nb Nb Te Te Te Nb Te Te Nb Te Te Te Nb Nb Nb Nb Te Te Te Nb Te Te Nb Te Te Te Nb Nb Nb Nb Te Te Te Nb Te Te Nb Te Te Te Nb Nb Nb Nb Te Te Te Nb Te Te Nb Te Te Te Nb Nb Nb Nb Te Te Te Nb Te Te Nb", "substrate_atoms": 120, "positions_from_the_learned_potential_A": [[0.11, 12.24, 7.61], [-1.08, 7.36, 7.0], [3.23, 8.7, 8.35], [-4.55, 4.72, 8.73], [-0.09, 6.77, 9.14], [1.35, 8.65, 9.94], [0.0, 10.63, 10.59], [-7.33, 6.17, 11.15], [2.94, 8.11, 11.87], [-4.35, 3.7, 12.52], [-5.88, 5.62, 13.17], [1.47, 7.57, 13.87], [-0.0, 9.47, 14.47], [1.41, 11.4, 15.12], [2.94, 6.98, 15.77], [-1.47, 8.88, 16.37], [-5.88, 4.5, 17.07], [1.53, 6.42, 17.72], [-0.0, 8.35, 18.38], [1.47, 10.3, 19.08], [-0.0, 12.2, 19.68], [-1.53, 7.78, 20.33], [2.94, 9.71, 20.98], [-4.41, 5.27, 21.58], [-0.0, 7.22, 22.28], [1.53, 9.15, 22.93], [-0.0, 11.07, 23.58], [-1.47, 6.69, 24.29], [2.94, 8.59, 24.88], [-4.47, 4.17, 25.53], [-5.88, 6.1, 26.19], [1.57, 7.91, 26.86], [-0.06, 9.79, 27.52], [-7.4, 5.54, 28.08], [3.08, 7.4, 29.0], [-1.36, 9.1, 29.68], [-5.87, 5.14, 29.99], [1.7, 6.38, 30.97], [0.77, 8.65, 30.78], [1.95, 10.35, 31.96], [3.04, 5.9, 7.61], [-6.96, 7.36, 7.0], [-2.65, 8.7, 8.35], [-1.61, 11.06, 8.73], [-5.96, 6.77, 9.14], [-4.52, 8.65, 9.94], [2.94, 4.29, 10.59], [4.43, 6.17, 11.15], [-2.94, 8.11, 11.87], [-1.41, 10.03, 12.52], [5.88, 5.62, 13.17], [-4.41, 7.57, 13.87], [2.94, 3.13, 14.47], [4.35, 5.06, 15.12], [-2.94, 6.98, 15.77], [1.47, 2.54, 16.37], [5.88, 4.5, 17.07], [-4.35, 6.42, 17.72], [-5.88, 8.35, 18.38], [4.41, 3.96, 19.08], [2.94, 5.86, 19.68], [1.41, 1.45, 20.33], [-2.94, 9.71, 20.98], [-1.47, 11.61, 21.58], [-5.88, 7.22, 22.28], [-4.35, 9.15, 22.93], [2.94, 4.74, 23.58], [-7.35, 6.69, 24.29], [-2.94, 8.59, 24.88], [-1.53, 10.51, 25.53], [5.88, 6.1, 26.19], [-4.4, 7.99, 26.78], [2.98, 3.66, 27.51], [4.6, 5.44, 28.15], [-3.17, 7.38, 28.93], [1.2, 2.91, 29.14], [6.7, 5.23, 29.67], [-4.7, 7.1, 30.84], [2.67, 2.82, 31.21], [4.95, 5.81, 31.48], [-2.83, 5.9, 7.61], [4.8, 7.36, 7.0], [0.29, 2.36, 8.35], [1.33, 4.72, 8.73], [5.79, 6.77, 9.14], [-1.59, 2.31, 9.94], [-2.94, 4.29, 10.59], [-1.45, 6.17, 11.15], [-0.0, 1.77, 11.87], [1.53, 3.7, 12.52], [-0.0, 5.62, 13.17], [-1.47, 1.24, 13.87], [-2.94, 3.13, 14.47], [-1.53, 5.06, 15.12], [-0.0, 0.65, 15.77], [4.41, 8.88, 16.37], [-0.0, 4.5, 17.07], [7.41, 6.42, 17.72], [5.88, 8.35, 18.38], [-1.47, 3.96, 19.08], [-2.94, 5.86, 19.68], [4.35, 7.78, 20.33], [-0.0, 3.37, 20.98], [1.47, 5.27, 21.58], [5.88, 7.22, 22.28], [-1.41, 2.81, 22.93], [-2.94, 4.74, 23.58], [4.41, 6.69, 24.29], [-0.0, 2.25, 24.88], [1.41, 4.17, 25.53], [-0.0, 6.1, 26.19], [-1.42, 1.6, 26.82], [-2.76, 3.65, 27.37], [-1.44, 5.68, 28.13], [-0.34, 0.85, 29.12], [-4.39, 3.23, 29.28], [-0.08, 4.84, 30.0], [-1.07, 1.37, 31.51], [-3.42, 2.92, 31.56], [-1.47, 4.63, 31.98], [4.61, 9.22, 50.6], [4.93, 5.56, 50.31], [-1.64, 8.73, 50.06], [-1.31, 11.37, 49.29], [2.78, 8.67, 48.61], [5.61, 7.76, 48.48], [-2.12, 9.36, 47.33], [6.98, 5.74, 46.72], [0.57, 8.68, 46.82], [3.78, 7.21, 46.46], [2.43, 9.17, 44.65], [-2.09, 9.32, 44.33], [4.75, 9.03, 43.11], [0.22, 9.2, 42.79], [-1.19, 11.26, 41.1], [2.03, 9.75, 40.61], [4.41, 6.41, 40.52], [4.71, 9.09, 40.01], [5.82, 4.32, 39.05], [-0.23, 9.83, 38.87], [3.8, 7.16, 37.89], [-4.69, 3.52, 37.4], [6.48, 6.52, 37.37], [-2.04, 9.24, 36.84], [5.31, 5.0, 35.26], [3.71, 7.24, 34.7], [-1.15, 11.2, 33.77], [6.1, 7.04, 33.23], [-1.27, 4.99, 50.6], [-0.95, 1.33, 50.31], [1.3, 10.84, 50.06], [-7.18, 7.15, 49.29], [-3.1, 4.45, 48.61], [-0.26, 3.53, 48.48], [0.82, 11.47, 47.33], [1.1, 1.52, 46.72], [-5.31, 4.46, 46.82], [-2.1, 2.99, 46.46], [-3.44, 4.94, 44.65], [0.85, 11.44, 44.33], [-1.13, 4.81, 43.11], [-5.66, 4.97, 42.79], [-7.07, 7.03, 41.1], [-3.84, 5.53, 40.61], [-1.47, 2.18, 40.52], [-1.17, 4.87, 40.01], [-0.05, 0.09, 39.05], [-6.11, 5.6, 38.87], [-2.05, 2.94, 37.91], [-1.75, 5.63, 37.38], [0.63, 2.31, 37.34], [0.91, 11.35, 36.84], [-0.52, 0.77, 35.27], [-2.19, 2.98, 34.87], [-7.07, 7.02, 33.66], [-0.04, 2.78, 33.24], [1.67, 7.11, 50.6], [1.99, 3.44, 50.31], [-4.58, 6.61, 50.06], [-4.24, 9.26, 49.29], [-0.16, 6.56, 48.61], [2.67, 5.64, 48.48], [-5.05, 7.25, 47.33], [4.04, 3.63, 46.72], [-2.37, 6.57, 46.82], [0.84, 5.1, 46.46], [-0.5, 7.05, 44.65], [-5.03, 7.21, 44.33], [1.81, 6.92, 43.11], [-2.72, 7.09, 42.79], [-4.13, 9.15, 41.1], [-0.91, 7.64, 40.61], [1.47, 4.3, 40.52], [1.77, 6.98, 40.01], [2.88, 2.2, 39.05], [-3.17, 7.71, 38.87], [0.88, 5.07, 37.9], [1.18, 7.75, 37.38], [3.53, 4.39, 37.34], [-4.98, 7.14, 36.84], [2.41, 2.89, 35.16], [0.85, 5.1, 34.6], [-4.02, 9.11, 33.73], [3.28, 4.99, 33.1]], "relaxed_positions_A": [[0.11, 12.24, 7.61], [-1.08, 7.36, 7.0], [3.23, 8.7, 8.35], [-4.55, 4.72, 8.73], [-0.09, 6.77, 9.14], [1.35, 8.65, 9.94], [0.0, 10.63, 10.59], [-7.33, 6.17, 11.15], [2.94, 8.11, 11.87], [-4.35, 3.7, 12.52], [-5.88, 5.62, 13.17], [1.47, 7.57, 13.87], [0.0, 9.47, 14.47], [1.41, 11.4, 15.12], [2.94, 6.98, 15.77], [-1.47, 8.88, 16.37], [-5.88, 4.5, 17.07], [1.53, 6.42, 17.72], [0.0, 8.35, 18.38], [1.47, 10.3, 19.08], [0.0, 12.2, 19.68], [-1.53, 7.78, 20.33], [2.94, 9.71, 20.98], [-4.41, 5.27, 21.58], [0.0, 7.22, 22.28], [1.53, 9.15, 22.93], [0.0, 11.07, 23.58], [-1.47, 6.69, 24.29], [2.94, 8.59, 24.88], [-4.47, 4.17, 25.53], [-5.88, 6.1, 26.19], [1.58, 7.9, 26.86], [-0.02, 9.79, 27.48], [-7.4, 5.54, 28.09], [3.09, 7.4, 29.01], [-1.35, 9.15, 29.61], [-5.87, 5.15, 30.0], [1.67, 6.41, 30.95], [0.76, 8.66, 30.75], [1.91, 10.37, 31.95], [3.04, 5.9, 7.61], [-6.96, 7.36, 7.0], [-2.65, 8.7, 8.35], [-1.61, 11.06, 8.73], [-5.96, 6.77, 9.14], [-4.52, 8.65, 9.94], [2.94, 4.29, 10.59], [4.43, 6.17, 11.15], [-2.94, 8.11, 11.87], [-1.41, 10.03, 12.52], [5.88, 5.62, 13.17], [-4.41, 7.57, 13.87], [2.94, 3.13, 14.47], [4.35, 5.06, 15.12], [-2.94, 6.98, 15.77], [1.47, 2.54, 16.37], [5.88, 4.5, 17.07], [-4.35, 6.42, 17.72], [-5.88, 8.35, 18.38], [4.41, 3.96, 19.08], [2.94, 5.86, 19.68], [1.41, 1.45, 20.33], [-2.94, 9.71, 20.98], [-1.47, 11.61, 21.58], [-5.88, 7.22, 22.28], [-4.35, 9.15, 22.93], [2.94, 4.74, 23.58], [-7.35, 6.69, 24.29], [-2.94, 8.59, 24.88], [-1.53, 10.51, 25.53], [5.88, 6.1, 26.19], [-4.41, 7.99, 26.78], [3.0, 3.67, 27.5], [4.62, 5.46, 28.16], [-3.16, 7.42, 28.94], [1.24, 2.92, 29.15], [6.66, 5.22, 29.73], [-4.69, 7.12, 30.85], [2.56, 2.75, 31.31], [4.89, 5.8, 31.48], [-2.83, 5.9, 7.61], [4.8, 7.36, 7.0], [0.29, 2.36, 8.35], [1.33, 4.72, 8.73], [5.79, 6.77, 9.14], [-1.59, 2.31, 9.94], [-2.94, 4.29, 10.59], [-1.45, 6.17, 11.15], [0.0, 1.77, 11.87], [1.53, 3.7, 12.52], [0.0, 5.62, 13.17], [-1.47, 1.24, 13.87], [-2.94, 3.13, 14.47], [-1.53, 5.06, 15.12], [0.0, 0.65, 15.77], [4.41, 8.88, 16.37], [0.0, 4.5, 17.07], [7.41, 6.42, 17.72], [5.88, 8.35, 18.38], [-1.47, 3.96, 19.08], [-2.94, 5.86, 19.68], [4.35, 7.78, 20.33], [0.0, 3.37, 20.98], [1.47, 5.27, 21.58], [5.88, 7.22, 22.28], [-1.41, 2.81, 22.93], [-2.94, 4.74, 23.58], [4.41, 6.69, 24.29], [0.0, 2.25, 24.88], [1.41, 4.17, 25.53], [0.0, 6.1, 26.19], [-1.42, 1.6, 26.83], [-2.77, 3.65, 27.39], [-1.46, 5.69, 28.13], [-0.34, 0.88, 29.11], [-4.4, 3.24, 29.29], [-0.07, 4.84, 29.99], [-1.13, 1.34, 31.44], [-3.4, 2.94, 31.57], [-1.42, 4.61, 32.01], [4.59, 9.22, 50.63], [4.91, 5.56, 50.33], [-1.66, 8.73, 50.08], [-1.33, 11.38, 49.31], [2.76, 8.68, 48.64], [5.59, 7.76, 48.5], [-2.14, 9.37, 47.35], [6.96, 5.75, 46.75], [0.55, 8.69, 46.84], [3.76, 7.22, 46.49], [2.41, 9.17, 44.67], [-2.11, 9.33, 44.36], [4.72, 9.04, 43.13], [0.2, 9.2, 42.82], [-1.21, 11.27, 41.12], [2.01, 9.76, 40.64], [4.38, 6.42, 40.55], [4.68, 9.1, 40.03], [5.8, 4.32, 39.08], [-0.25, 9.83, 38.9], [3.78, 7.19, 37.92], [-4.73, 3.54, 37.43], [6.45, 6.53, 37.4], [-2.06, 9.25, 36.87], [5.34, 4.96, 35.29], [3.73, 7.22, 34.82], [-1.15, 11.15, 33.73], [6.06, 6.99, 33.25], [-1.29, 5.0, 50.63], [-0.97, 1.34, 50.33], [1.27, 10.85, 50.08], [-7.2, 7.16, 49.31], [-3.12, 4.45, 48.64], [-0.29, 3.54, 48.5], [0.8, 11.48, 47.35], [1.08, 1.53, 46.75], [-5.33, 4.46, 46.84], [-2.12, 2.99, 46.49], [-3.46, 4.95, 44.67], [0.82, 11.44, 44.36], [-1.15, 4.82, 43.13], [-5.68, 4.98, 42.82], [-7.09, 7.04, 41.12], [-3.87, 5.53, 40.64], [-1.49, 2.19, 40.55], [-1.19, 4.88, 40.03], [-0.08, 0.1, 39.08], [-6.13, 5.61, 38.9], [-2.09, 2.96, 37.93], [-1.78, 5.65, 37.41], [0.6, 2.33, 37.34], [0.89, 11.37, 36.87], [-0.54, 0.7, 35.28], [-2.16, 2.95, 34.9], [-7.08, 6.95, 33.68], [-0.04, 2.72, 33.23], [1.65, 7.11, 50.63], [1.97, 3.45, 50.33], [-4.6, 6.62, 50.08], [-4.27, 9.27, 49.31], [-0.18, 6.57, 48.64], [2.65, 5.65, 48.5], [-5.08, 7.25, 47.35], [4.02, 3.64, 46.75], [-2.39, 6.58, 46.84], [0.82, 5.1, 46.49], [-0.53, 7.06, 44.67], [-5.05, 7.22, 44.36], [1.79, 6.93, 43.13], [-2.74, 7.09, 42.82], [-4.15, 9.15, 41.12], [-0.93, 7.65, 40.64], [1.45, 4.3, 40.55], [1.75, 6.99, 40.03], [2.86, 2.21, 39.08], [-3.19, 7.72, 38.9], [0.84, 5.1, 37.92], [1.14, 7.77, 37.42], [3.5, 4.42, 37.37], [-4.99, 7.15, 36.86], [2.48, 2.84, 35.19], [0.87, 5.03, 34.65], [-3.97, 9.07, 33.71], [3.34, 4.99, 33.2]], "largest_force_eV_per_A": 0.056}, "notes_on_the_results": {"warnings": ["The joined cell has rearranged, moving an atom of S in AgInS₂ by 1.6 Å, and another search could end elsewhere.", "The crystals have begun to react or mix, and the values include that. These atoms have lost at least half of their shortest bonds to their own crystal, and are bonded to the other: 1 S of AgInS₂ (from In to Nb)."]}, "run_times": ["structure search with the learned potential PET-MAD and D3 (204 atoms): 635 s on 16 vCPUs (Intel Xeon).", "r²SCAN+rVV10 potentials and edges of a bulk crystal in our DFT code (8 atoms): 7 s on 16 vCPUs (AMD EPYC).", "HSE06 band edges of a bulk crystal in our DFT code (8 atoms): 20 s on 16 vCPUs (AMD EPYC).", "r²SCAN+rVV10 relaxation of a slab in our DFT code, 7 runs (84 to 204 atoms): 82 to 1,123 s each on 16 vCPUs (Intel Xeon).", "r²SCAN+rVV10 single point of a slab in our DFT code, 3 runs (204 atoms): 534 to 730 s each on 60 vCPUs (Intel Xeon).", "r²SCAN+rVV10 single point of a slab in our DFT code, 4 runs (84 to 120 atoms): 221 to 353 s each on 16 vCPUs (Intel Xeon)."]}